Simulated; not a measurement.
{"material": "P6₃/mmc Ti₂GaN(10-10) on P6₃/mmc AgCoO₂(10-12)", "family": "metals on semiconductors and insulators", "design": {"substrate": "AgCoO2", "film": "Ti2GaN", "fit": 1}, "method": "One abrupt interface between two stoichiometric slabs in vacuum, at 0 K, with the film strained to the substrate. Indices are on the axes of each space group's standard setting. Each crystal was relaxed beforehand in r²SCAN+rVV10 in VASP. The learned potential PET-MAD ranked its faces and endings, and with D3 chose the arrangement, and but for magnetic metals and some other magnets set the film's thinning and inner displacements and each slab's far face, which DFT holds as they are. r²SCAN+rVV10 in our DFT code (PAW, 480 eV, dipole correction) relaxed up to 6 Å on each side of the interface, and the same atoms of each slab alone, for up to three pairs of endings. The values are those of the pair with the highest work of separation less the cost of its two cuts, which is the potential's less what the bare slabs gain in DFT. Band edges are those of the unstrained bulk crystals in HSE06, plus any spin–orbit shift from r²SCAN in VASP, lined up by the atoms' potentials in each slab's middle, and followed to the interface along any field there.", "check_against_measurements": {"summary": "The barriers were compared with published measurements on 249 pairs, whatever face was measured and with a pair's two barriers related by its measured gap, and were 0.45 eV off for electrons and 0.53 for holes (root mean square), with the largest misses on wide gaps. Their differences between two substrates under one metal beat predicting none, though for electrons only narrowly without the gaps of over 5 eV, but those between two metals on one substrate didn't: they were 0.44 eV off against 0.38, though 70% of those measured at 0.2 eV or more had the right sign. The works were compared with those of 62 pairs, mostly from liquid drops on ceramics or glass and then raised by 28% (the median by which the solid metals' calculated surface energies exceed their liquids' measured surface tensions), and were 0.76 J/m² too high on average, most of all on nitrides, SiC and diamond, and their differences were worse than predicting none (1.04 against 0.54 J/m²). The dipole is unchecked. Where two metals' barriers were calculated to differ by 0.65 eV or more, the measured difference was typically a third of that, so a ranking of metals is the calculation's, and may not hold in real contacts. The 25 electron barriers that were calculated at 0.6 eV or less, with 1.5 eV or more for holes, were 0.5 eV too low on average. About a fifth of the library was added after this comparison: most of its magnets, ordered alloys and semimetals, every crystal of over 24 atoms, and those with Pr, Nd or a noble gas. Eleven electron barriers with those metals, seven of them Cr's, were then 0.77 eV off, or 0.43 without Cr on BN, which was 2.2 eV too low. Three more were stopped unfinished.", "properties": {"electron barrier": {"bar": "missed, with an error in a change of substrate of 0.63 eV, against a bar of 0.40 and 1.31 for predicting no change", "least_change_taken_as_resolved": "0.65 eV"}, "hole barrier": {"bar": "missed, with an error in a change of substrate of 0.80 eV, against a bar of 0.40 and 1.71 for predicting no change", "least_change_taken_as_resolved": "0.8 eV"}}, "failed": {"a barrier's change between two metals on one substrate": "an error of 0.44 eV, against a bar of 0.40 and 0.38 for predicting no change", "work of separation": "an error in a change of 1.04 J/m², against a bar of 0.45 and 0.54 for predicting no change"}}, "known_limit": "Against measurements of liquid metals on crystals with a gap, this method's works of separation did worse than predicting no change. They are those of ideal, clean faces, and can be many times the measured ones, above all on diamond, SiC and nitrides.", "warnings": ["Nothing tests how far the two crystals would react in time, or whether this interface could be grown. Other faces, endings or oxygen contents can give very different values."], "caution": "Some of these results are doubtful; see the notes after them.", "substrate": {"formula": "AgCoO2", "space_group": "P6_3/mmc", "lattice_lengths_A": [2.853, 2.853, 12.242], "face": "(10-12)", "cells_in_the_ending": 1, "outer_planes_before_relaxing": "Ag, O at 0.8 Å, O at 1.5 Å, Co₂ at 1.9 Å (the cut goes through a plane of O₂, and leaves it partly filled, with O)", "on_the_relaxed_bare_face": "each element's outermost atom lies at a depth of 0.0 Å for Ag, 0.8 Å for O and 1.9 Å for Co", "hse06_gap_eV": 2.8, "r2scan_rvv10_gap_without_spin_orbit_coupling_eV": 1.12, "spin_orbit_coupling_included": true, "bare_ionisation_energy_eV": 6.02, "bare_electron_affinity_eV": 3.23}, "film": {"formula": "Ti2GaN", "space_group": "P6_3/mmc", "lattice_lengths_A": [2.993, 2.993, 13.243], "face": "(10-10)", "cells_in_the_ending": 1, "outer_planes_before_relaxing": "Ga, Ti₂ at 0.9 Å, N₂ at 1.7 Å, Ti₂Ga at 2.6 Å", "on_the_relaxed_bare_face": "each element's outermost atom lies at a depth of 0.0 Å for Ga, 0.9 Å for Ti and 1.6 Å for N", "note": "The lattice lengths are the unstrained crystal's, and the bare levels the strained film's.", "bare_work_function_eV": 4.03}, "fit": "1 cell of Ti₂GaN(10-10) on 1 of AgCoO₂(10-12), with [1-210] along [1-210], in 37.7 Å² and 120 atoms; the film is strained by −0.3% and −4.7% in the plane and +1.3% along its normal", "values": {"electron_barrier_eV": 1.33, "hole_barrier_eV": 1.46, "work_of_separation_J_per_m2": 2.96, "shortest_distance_across_A": 1.92, "interface_dipole_eV": -0.53}, "standard_errors": {}, "definitions": {"electron_barrier_eV": "The substrate's conduction edge less the Fermi level.", "hole_barrier_eV": "The Fermi level less the substrate's valence edge.", "work_of_separation_J_per_m2": "The energy to part the interface into two relaxed slabs, with the film still strained.", "shortest_distance_across_A": "The shortest distance between an atom of the substrate and one of the film.", "interface_dipole_eV": "How far joining raises the film's levels against the substrate's, from where a common vacuum level puts them."}, "search": ["the learned potential PET-MAD, with D3's dispersion, relaxed 32 placings of 2 pairs of endings, and has a work of separation of 3.28 J/m² for this one", "AgCoO₂ ends, before relaxing and in one cell of its face, in Ag, O at 0.8 Å, O at 1.5 Å, Co₂ at 1.9 Å (the cut goes through a plane of O₂, and leaves it partly filled, with O)", "Ti₂GaN ends, before relaxing and in one cell of its face, in Ga, Ti₂ at 0.9 Å, N₂ at 1.7 Å, Ti₂Ga at 2.6 Å"], "other_endings": ["in the same DFT with AgCoO₂ ending in O, AgO at 0.7 Å, Co₂ at 1.1 Å, AgO at 1.5 Å (the cut goes through a plane of O₂, and leaves it partly filled, with O), which ranks 0.21 J/m² behind: electron barrier 0.86 eV, hole barrier 1.94 eV, dipole −1.09 eV and work of separation 2.81 J/m², with a bare ionisation energy of 7.05 eV for AgCoO₂ and Ti–O nearest across (its joined cell's furthest atom, of Ag, moved 0.69 Å; less sure, for a field in a slab and states deep in a bare slab's gap)"], "bonding": "shortest distance across 1.92 Å (Ti–O, the film's atom first); contacts within 1.17 times their covalent radii and 0.7 Å of both atoms' shortest: Ti–O 8.0 per nm² at 1.92–2.33 Å, Ga–O 2.7 per nm² at 2.05 Å, Ti–Co 5.3 per nm² at 2.46–2.56 Å, Ga–Co 2.7 per nm² at 2.51 Å, Ga–Ag 2.7 per nm² at 2.68 Å, Ti–Ag 8.0 per nm² at 2.91–3.01 Å", "structure": {"cell_A": [[2.853, 0.0, 0.0], [0.0, 13.202, 0.0], [0.0, 0.0, 50.4]], "symbols": "Ag O O Co Co Ag O O O O Ag Co Co Ag O O O O Ag Co Co Ag O O O O Ag Co Co Ag O O O O Ag Co Co Ag O O O O Ag Co Co Ag O O O O Ag Co Co Ag O O O O Ag Co Co Ag O O O O Ag Co Co Ag O O O O Ag Co Co O O Ag Ga Ti Ti N N Ti Ti Ga Ti Ti Ga N N Ti Ti Ga Ti Ti Ga N N Ti Ti Ga Ti Ti Ga N N Ti Ti Ga Ti Ti Ga N N Ti Ti Ga", "substrate_atoms": 80, "positions_from_the_learned_potential_A": [[2.85, 7.26, 6.51], [2.85, 5.26, 7.29], [1.43, 10.34, 7.99], [1.43, 4.9, 8.38], [0.0, 11.42, 8.47], [1.42, 8.37, 8.66], [1.43, 12.62, 8.8], [2.85, 4.27, 9.5], [1.43, 6.36, 9.52], [0.0, 11.22, 10.29], [2.85, 2.3, 10.2], [2.85, 5.79, 10.65], [1.43, 12.4, 10.65], [2.85, 9.23, 11.01], [0.0, 0.39, 11.04], [1.43, 5.23, 11.77], [0.0, 7.29, 11.81], [1.43, 12.14, 12.55], [1.43, 3.26, 12.52], [1.43, 6.73, 12.93], [0.0, 0.13, 12.93], [1.43, 10.18, 13.31], [1.43, 1.32, 13.34], [-0.0, 6.15, 14.05], [1.43, 8.23, 14.1], [0.0, 13.06, 14.82], [2.85, 4.2, 14.84], [0.0, 7.65, 15.22], [1.43, 1.05, 15.22], [0.0, 11.11, 15.6], [2.85, 2.25, 15.63], [1.43, 7.07, 16.34], [0.0, 9.16, 16.39], [1.43, 0.78, 17.11], [1.43, 5.12, 17.13], [1.43, 8.58, 17.51], [0.0, 1.98, 17.51], [1.43, 12.03, 17.9], [1.43, 3.17, 17.92], [2.85, 8.0, 18.64], [1.43, 10.08, 18.68], [0.0, 1.7, 19.4], [2.85, 6.05, 19.42], [0.0, 9.5, 19.8], [1.43, 2.9, 19.8], [0.0, 12.96, 20.19], [2.85, 4.1, 20.21], [1.43, 8.92, 20.93], [0.0, 11.01, 20.97], [1.43, 2.63, 21.69], [1.43, 6.97, 21.71], [1.43, 10.43, 22.1], [0.0, 3.83, 22.1], [1.43, 0.68, 22.48], [1.43, 5.02, 22.5], [2.85, 9.85, 23.22], [1.43, 11.93, 23.26], [0.0, 3.55, 23.98], [2.85, 7.9, 24.0], [-0.0, 11.35, 24.39], [1.43, 4.75, 24.39], [0.04, 1.62, 24.82], [2.84, 5.94, 24.75], [1.45, 10.8, 25.53], [0.1, 12.86, 25.57], [1.34, 4.49, 26.25], [1.37, 8.87, 26.33], [1.56, 12.3, 26.72], [2.74, 5.68, 26.6], [1.5, 2.63, 27.18], [1.3, 6.87, 26.96], [0.14, 11.75, 27.84], [1.71, 0.63, 27.83], [2.58, 5.29, 28.43], [2.73, 9.81, 28.76], [0.33, 0.3, 29.01], [1.11, 6.46, 28.88], [2.52, 7.66, 29.31], [1.81, 0.09, 30.24], [1.17, 11.03, 30.98], [0.67, 11.26, 43.89], [2.09, 0.18, 43.01], [2.09, 9.13, 43.01], [0.66, 7.92, 42.34], [0.66, 1.39, 42.35], [2.09, 2.47, 41.4], [2.09, 6.84, 41.4], [2.09, 11.26, 41.39], [0.67, 0.2, 40.52], [0.66, 9.11, 40.52], [0.67, 4.66, 40.7], [2.09, 7.93, 39.66], [2.09, 1.39, 39.66], [0.66, 2.53, 38.77], [0.66, 6.78, 38.77], [0.67, 11.26, 38.82], [2.09, 0.2, 37.94], [2.09, 9.12, 37.94], [2.09, 4.66, 37.91], [0.66, 7.96, 37.06], [0.66, 1.36, 37.06], [2.08, 2.51, 36.18], [2.1, 6.79, 36.19], [2.09, 11.27, 36.22], [0.64, 0.2, 35.31], [0.69, 9.13, 35.34], [0.66, 4.65, 35.33], [2.13, 7.97, 34.46], [2.05, 1.35, 34.41], [0.62, 2.52, 33.57], [0.72, 6.77, 33.64], [0.68, 11.26, 33.62], [2.01, 0.18, 32.59], [2.19, 9.08, 32.71], [2.11, 4.65, 32.64], [0.78, 7.94, 31.9], [0.55, 1.42, 31.93], [1.95, 2.02, 30.64], [2.23, 6.87, 31.02], [0.55, 4.38, 30.13]], "relaxed_positions_A": [[2.85, 7.26, 6.51], [2.85, 5.26, 7.29], [1.43, 10.34, 7.99], [1.43, 4.9, 8.38], [0.0, 11.42, 8.47], [1.42, 8.37, 8.66], [1.43, 12.62, 8.8], [2.85, 4.27, 9.5], [1.43, 6.36, 9.52], [0.0, 11.22, 10.29], [2.85, 2.3, 10.2], [2.85, 5.79, 10.65], [1.43, 12.4, 10.65], [2.85, 9.23, 11.01], [0.0, 0.39, 11.04], [1.43, 5.23, 11.77], [0.0, 7.29, 11.81], [1.43, 12.14, 12.55], [1.43, 3.26, 12.52], [1.43, 6.73, 12.93], [0.0, 0.13, 12.93], [1.43, 10.18, 13.31], [1.43, 1.32, 13.34], [0.0, 6.15, 14.05], [1.43, 8.23, 14.1], [0.0, 13.06, 14.82], [2.85, 4.2, 14.84], [0.0, 7.65, 15.22], [1.43, 1.05, 15.22], [0.0, 11.11, 15.6], [2.85, 2.25, 15.63], [1.43, 7.07, 16.34], [0.0, 9.16, 16.39], [1.43, 0.78, 17.11], [1.43, 5.12, 17.13], [1.43, 8.58, 17.51], [0.0, 1.98, 17.51], [1.43, 12.03, 17.9], [1.43, 3.17, 17.92], [2.85, 8.0, 18.64], [1.43, 10.08, 18.68], [0.0, 1.7, 19.4], [2.85, 6.05, 19.42], [0.0, 9.5, 19.8], [1.43, 2.9, 19.8], [0.0, 12.96, 20.19], [2.85, 4.1, 20.21], [1.43, 8.92, 20.93], [0.0, 11.01, 20.97], [1.43, 2.63, 21.69], [1.43, 6.97, 21.71], [1.43, 10.43, 22.1], [0.0, 3.83, 22.1], [1.43, 0.68, 22.48], [1.43, 5.02, 22.5], [2.85, 9.85, 23.22], [1.43, 11.93, 23.26], [0.0, 3.55, 23.98], [2.85, 7.9, 24.0], [0.0, 11.35, 24.39], [1.43, 4.75, 24.39], [0.04, 1.61, 24.82], [2.84, 5.94, 24.75], [1.45, 10.79, 25.53], [0.1, 12.85, 25.59], [1.33, 4.48, 26.24], [1.37, 8.86, 26.31], [1.57, 12.29, 26.74], [2.73, 5.67, 26.59], [1.49, 2.61, 27.17], [1.29, 6.87, 26.96], [0.15, 11.72, 27.88], [1.73, 0.64, 27.86], [2.58, 5.28, 28.43], [2.71, 9.77, 28.7], [0.35, 0.26, 29.05], [1.11, 6.47, 28.87], [2.52, 7.66, 29.3], [1.82, -0.06, 30.27], [0.86, 11.04, 31.01], [0.68, 11.22, 43.91], [2.11, 0.15, 43.03], [2.1, 9.09, 43.03], [0.68, 7.88, 42.35], [0.68, 1.36, 42.36], [2.11, 2.44, 41.41], [2.11, 6.81, 41.41], [2.1, 11.23, 41.4], [0.68, 0.17, 40.53], [0.68, 9.08, 40.53], [0.68, 4.63, 40.71], [2.1, 7.9, 39.67], [2.11, 1.35, 39.67], [0.68, 2.5, 38.78], [0.68, 6.75, 38.78], [0.68, 11.23, 38.83], [2.11, 0.17, 37.96], [2.1, 9.08, 37.96], [2.1, 4.62, 37.93], [0.68, 7.93, 37.07], [0.68, 1.33, 37.07], [2.09, 2.47, 36.16], [2.11, 6.76, 36.2], [2.11, 11.23, 36.25], [0.65, 0.18, 35.31], [0.71, 9.08, 35.34], [0.66, 4.62, 35.32], [2.15, 7.93, 34.45], [2.06, 1.3, 34.39], [0.63, 2.49, 33.53], [0.73, 6.74, 33.62], [0.67, 11.23, 33.68], [2.01, 0.14, 32.58], [2.19, 9.08, 32.7], [2.12, 4.61, 32.65], [0.79, 7.93, 31.89], [0.55, 1.37, 31.91], [1.95, 1.91, 30.54], [2.25, 6.83, 31.02], [0.53, 4.34, 30.07]], "largest_force_eV_per_A": 0.025}, "notes_on_the_results": {"warnings": ["Alone, the slab of AgCoO₂ has states deep in its gap, as a face that isn't fully reconstructed does. Its bare levels, the dipole and the work may therefore be far from a real surface's, and so may the line-up where the crystals hardly bond."]}, "run_times": ["structure search with the learned potential PET-MAD and D3 (120 atoms): 313 s on 16 vCPUs (AMD EPYC).", "r²SCAN+rVV10 potentials and edges of a bulk crystal in our DFT code (8 atoms): 4 s on 16 vCPUs (AMD EPYC).", "HSE06 band edges of a bulk crystal in our DFT code (8 atoms): 9 s on 16 vCPUs (AMD EPYC).", "r²SCAN+rVV10 relaxation of a slab in our DFT code, 5 runs (40 to 120 atoms): 82 to 811 s each on 16 vCPUs (Intel Xeon).", "r²SCAN+rVV10 single point of a slab in our DFT code, 2 runs (120 atoms): 347 to 370 s each on 60 vCPUs (Intel Xeon).", "r²SCAN+rVV10 single point of a slab in our DFT code, 3 runs (40 to 80 atoms): 73 to 261 s each on 16 vCPUs (Intel Xeon)."]}